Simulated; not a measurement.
{"material": "P4/nmm CaHCl(001) on F-43m ErNiSb(100)", "family": "junctions of semiconductors and insulators", "design": {"substrate": "ErNiSb", "film": "CaHCl", "fit": 1}, "method": "One abrupt interface between two stoichiometric slabs in vacuum, at 0 K, with the film strained to the substrate. Indices are on the axes of each space group's standard setting. Each crystal was relaxed beforehand in r²SCAN+rVV10 in VASP. The learned potential PET-MAD ranked its faces and endings, and with D3 chose the arrangement, and but for magnetic metals and some other magnets set the film's thinning and inner displacements and each slab's far face, which DFT holds as they are. r²SCAN+rVV10 in our DFT code (PAW, 480 eV, dipole correction) relaxed up to 6 Å on each side of the interface, and the same atoms of each slab alone, for up to three pairs of endings. The values are those of the pair with the highest work of separation less the cost of its two cuts, which is the potential's less what the bare slabs gain in DFT. Band edges are those of the unstrained bulk crystals in HSE06, plus any spin–orbit shift from r²SCAN in VASP, lined up by the atoms' potentials in each slab's middle, and followed to the interface along any field there.", "check_against_measurements": {"summary": "The valence offsets were compared with published measurements on 103 pairs, whatever face was measured, and the conduction offsets on 40, many of them derived from measured gaps. They were 0.91 and 0.93 eV off (root mean square). Half of the valence offsets were within 0.38 eV, but 19 missed by over 1 eV, and the worst by 3.9 eV. Sorted afterwards, those with a face that is said to be made neutral by a partly filled plane, or with a warning of a field, did no better than predicting no change, and those with a gap of over 6 eV were about 1.2 eV off. The work and the dipole are unchecked. About a fifth of the library was added after this comparison: most of its magnets, ordered alloys and semimetals, every crystal of over 24 atoms, and those with Pr, Nd or a noble gas.", "properties": {"valence offset": {"bar": "missed, with a mean error in a change of 0.92 eV, against a bar of 0.35 and 1.76 for predicting no change", "least_change_taken_as_resolved": "0.95 eV"}, "conduction offset": {"bar": "missed, with a mean error in a change of 0.70 eV, against a bar of 0.35 and 1.42 for predicting no change", "least_change_taken_as_resolved": "0.95 eV"}}}, "known_limit": "Where our DFT code holds a lanthanide's 4f shell in the core, it uses pslibrary's PAW files with an added f projector. That projector was set by agreement with VASP, so a repeat in VASP isn't wholly independent.", "warnings": ["The 4f electrons of Er are held in the core, as for a trivalent atom, by pslibrary's PAW files with an added f projector that was set by agreement with VASP.", "Nothing tests how far the two crystals would react in time, or whether this interface could be grown. Other faces, endings or oxygen contents can give very different values."], "caution": "Some of these results are doubtful; see the notes after them.", "substrate": {"formula": "ErNiSb", "space_group": "F-43m", "lattice_lengths_A": [6.252, 6.252, 6.252], "face": "(100)", "cells_in_the_ending": 2, "outer_planes_before_relaxing": "Ni, Er₂Sb₂ at 1.6 Å", "on_the_relaxed_bare_face": "each element's outermost atom lies at a depth of 0.0 Å for Ni, 1.1 Å for Sb and 1.2 Å for Er", "hse06_gap_eV": 0.4, "r2scan_rvv10_gap_without_spin_orbit_coupling_eV": 0.38, "spin_orbit_coupling_included": true, "bare_ionisation_energy_eV": 3.87, "bare_electron_affinity_eV": 3.47}, "film": {"formula": "CaHCl", "space_group": "P4/nmm", "lattice_lengths_A": [3.808, 3.808, 6.808], "face": "(001)", "cells_in_the_ending": 1, "outer_planes_before_relaxing": "Cl, Ca at 1.1 Å, H₂ at 2.4 Å", "on_the_relaxed_bare_face": "each element's outermost atom lies at a depth of 0.0 Å for Cl, 1.1 Å for Ca and 2.4 Å for H", "note": "The lattice lengths are the unstrained crystal's, and the bare levels the strained film's.", "hse06_gap_eV": 4.92, "r2scan_rvv10_gap_without_spin_orbit_coupling_eV": 4.17, "spin_orbit_coupling_included": false, "bare_ionisation_energy_eV": 7.09, "bare_electron_affinity_eV": 2.17}, "fit": "5 cells of CaHCl(001) on 4 of ErNiSb(100), with [2-10] along [01-1], in 78.2 Å² and 186 atoms; the film is strained by +3.8% and +3.8% in the plane and −4.5% along its normal", "values": {"valence_offset_eV": -3.9, "conduction_offset_eV": 0.63, "work_of_separation_J_per_m2": 0.53, "shortest_distance_across_A": 2.29, "interface_dipole_eV": -0.68, "alignment": "straddling (type I), with the lower conduction edge in ErNiSb and the higher valence edge in ErNiSb"}, "standard_errors": {}, "definitions": {"valence_offset_eV": "The film's valence edge less the substrate's.", "conduction_offset_eV": "The film's conduction edge less the substrate's.", "work_of_separation_J_per_m2": "The energy to part the interface into two relaxed slabs, with the film still strained.", "shortest_distance_across_A": "The shortest distance between an atom of the substrate and one of the film.", "interface_dipole_eV": "How far joining raises the film's levels against the substrate's, from where a common vacuum level puts them."}, "search": ["the learned potential PET-MAD, with D3's dispersion, relaxed 32 placings, and has a work of separation of 0.53 J/m² for this one", "ErNiSb(100) is made neutral by a partly filled outer plane, and ends, before relaxing and in 2 cells of its face, in Ni, Er₂Sb₂ at 1.6 Å", "CaHCl ends, before relaxing and in one cell of its face, in Cl, Ca at 1.1 Å, H₂ at 2.4 Å", "the potential has no spin, and was given Y in place of Er"], "other_endings": [], "bonding": "shortest distance across 2.29 Å (Cl–Ni, the film's atom first); contacts within 1.17 times their covalent radii and 0.7 Å of both atoms' shortest: Cl–Ni 2.6 per nm² at 2.29–2.30 Å, Cl–Er 2.6 per nm² at 2.99–3.00 Å", "structure": {"cell_A": [[0.0, 8.841, 0.0], [-8.841, 0.0, 0.0], [0.0, 0.0, 57.6]], "symbols": "Ni Er Sb Er Sb Ni Ni Er Sb Er Sb Ni Ni Er Sb Er Sb Ni Ni Er Sb Er Sb Ni Ni Er Sb Er Sb Ni Ni Er Sb Er Sb Ni Ni Er Sb Er Sb Ni Ni Er Sb Er Sb Ni Ni Er Sb Er Sb Ni Ni Er Sb Er Sb Ni Ni Er Sb Er Sb Ni Ni Er Sb Er Sb Ni Ni Er Sb Er Sb Ni Ni Er Sb Er Sb Ni Ni Er Sb Er Sb Ni Ni Er Sb Er Sb Ni Cl Ca H H Ca Cl Cl Ca H H Ca Cl Cl Ca H H Ca Cl Cl Ca H H Ca Cl Cl Ca H H Ca Cl Cl Ca H H Ca Cl Cl Ca H H Ca Cl Cl Ca H H Ca Cl Cl Ca H H Ca Cl Cl Ca H H Ca Cl Cl Ca H H Ca Cl Cl Ca H H Ca Cl Cl Ca H H Ca Cl Cl Ca H H Ca Cl Cl Ca H H Ca Cl", "substrate_atoms": 96, "positions_from_the_learned_potential_A": [[-8.84, 6.63, 6.76], [-2.3, 6.63, 7.97], [-0.0, 4.43, 7.94], [-2.13, 2.21, 7.97], [-0.0, 8.83, 7.94], [-2.21, 4.42, 9.56], [-6.63, 4.42, 9.56], [-4.42, 4.41, 11.13], [-2.2, 2.21, 11.12], [-0.0, 4.43, 11.13], [-2.22, 6.63, 11.13], [-0.0, 6.63, 12.71], [0.0, 2.21, 12.71], [-6.63, 2.21, 14.28], [-0.0, 4.42, 14.28], [-2.21, 2.21, 14.28], [-8.84, 0.0, 14.28], [-2.21, 4.42, 15.84], [-6.63, 4.42, 15.84], [-0.0, 0.0, 17.4], [-2.21, 2.21, 17.4], [0.0, 4.42, 17.4], [-6.63, 2.21, 17.4], [-0.0, 6.63, 18.96], [0.0, 2.21, 18.96], [-2.21, 6.63, 20.53], [-8.84, 4.42, 20.53], [-2.21, 2.21, 20.53], [-4.42, 4.42, 20.53], [-2.21, 4.42, 22.09], [-6.63, 4.42, 22.09], [-0.0, 0.0, 23.65], [-2.21, 2.21, 23.65], [0.0, 4.42, 23.65], [-6.63, 2.21, 23.65], [-8.84, 6.63, 25.22], [-8.84, 2.21, 25.22], [-6.64, 2.2, 26.83], [-0.0, 4.43, 26.78], [-6.62, 6.64, 26.83], [-8.84, 8.83, 26.84], [-2.22, 4.42, 28.31], [-6.63, 4.42, 28.39], [-0.02, 8.71, 30.09], [-2.19, 2.2, 29.87], [-0.01, 4.52, 29.91], [-2.25, 6.63, 29.87], [-0.08, 2.29, 31.37], [-4.42, 2.21, 6.76], [-6.72, 2.21, 7.97], [-4.42, 0.01, 7.94], [-6.55, 6.63, 7.97], [-4.42, 4.41, 7.94], [-6.63, 0.0, 9.56], [-2.21, 0.0, 9.56], [-0.0, 8.84, 11.13], [-6.63, 6.63, 11.12], [-4.42, 0.01, 11.13], [-6.64, 2.21, 11.13], [-4.42, 2.21, 12.71], [-4.42, 6.63, 12.71], [-2.21, 6.63, 14.28], [-4.42, 0.0, 14.28], [-6.63, 6.63, 14.28], [-4.42, 4.42, 14.28], [-6.63, 0.0, 15.84], [-2.21, 0.0, 15.84], [-4.42, 4.42, 17.4], [-6.63, 6.63, 17.4], [-4.42, 0.0, 17.4], [-2.21, 6.63, 17.4], [-4.42, 2.21, 18.96], [-4.42, 6.63, 18.96], [-6.63, 2.21, 20.53], [-4.42, 0.0, 20.53], [-6.63, 6.63, 20.53], [-8.84, 0.0, 20.53], [-6.63, 0.0, 22.09], [-2.21, 0.0, 22.09], [-4.42, 4.42, 23.65], [-6.63, 6.63, 23.65], [-4.42, 0.0, 23.65], [-2.21, 6.63, 23.65], [-4.42, 2.21, 25.22], [-4.42, 6.63, 25.22], [-2.22, 6.64, 26.77], [-4.43, 0.01, 26.84], [-2.21, 2.2, 26.77], [-4.43, 4.41, 26.78], [-6.64, 0.0, 28.46], [-2.21, 8.84, 28.37], [-4.42, 4.32, 29.91], [-6.54, 6.64, 30.06], [-4.42, 0.13, 30.09], [-6.74, 2.2, 30.07], [-4.36, 6.54, 31.37], [-7.55, 1.77, 50.84], [-6.66, 4.42, 49.73], [-8.43, 3.54, 48.48], [-5.78, 2.65, 48.48], [-7.55, 1.77, 47.22], [-6.65, 4.42, 46.21], [-7.54, 1.77, 44.27], [-6.66, 4.42, 43.26], [-8.43, 3.54, 41.99], [-5.77, 2.66, 41.99], [-7.54, 1.77, 40.72], [-6.65, 4.42, 39.71], [-7.54, 1.77, 37.77], [-6.66, 4.43, 36.8], [-8.4, 3.55, 35.58], [-5.76, 2.59, 35.51], [-7.52, 1.82, 34.14], [-6.64, 4.42, 33.31], [-4.01, 3.54, 50.84], [-3.13, 6.19, 49.73], [-4.9, 5.31, 48.48], [-2.24, 4.42, 48.48], [-4.01, 3.54, 47.22], [-3.12, 6.19, 46.21], [-4.0, 3.54, 44.27], [-3.12, 6.19, 43.26], [-4.89, 5.31, 41.99], [-2.24, 4.42, 41.99], [-4.0, 3.54, 40.72], [-3.12, 6.19, 39.71], [-4.0, 3.54, 37.77], [-3.15, 6.21, 36.83], [-4.91, 5.32, 35.58], [-2.24, 4.43, 35.56], [-4.04, 3.56, 34.42], [-3.26, 6.06, 33.27], [-5.78, 7.08, 50.84], [-4.89, 0.89, 49.73], [-6.66, 0.0, 48.48], [-4.01, 7.96, 48.48], [-5.78, 7.07, 47.22], [-4.89, 0.88, 46.21], [-5.77, 7.08, 44.27], [-4.89, 0.89, 43.26], [-6.66, 0.0, 41.99], [-4.0, 7.96, 41.99], [-5.77, 7.07, 40.72], [-4.89, 0.88, 39.71], [-5.77, 7.08, 37.77], [-4.91, 0.86, 36.8], [-6.65, 0.01, 35.39], [-4.02, 7.95, 35.5], [-5.79, 7.04, 34.13], [-4.65, 0.8, 33.02], [-2.24, 0.0, 50.84], [-1.36, 2.65, 49.73], [-3.13, 1.77, 48.48], [-0.48, 0.88, 48.48], [-2.25, 0.0, 47.22], [-1.35, 2.65, 46.21], [-2.24, 0.0, 44.27], [-1.35, 2.66, 43.26], [-3.12, 1.77, 41.99], [-0.47, 0.89, 41.99], [-2.24, 0.0, 40.72], [-1.35, 2.65, 39.71], [-2.24, 0.0, 37.77], [-1.32, 2.64, 36.82], [-3.11, 1.78, 35.52], [-0.45, 0.9, 35.5], [-2.23, 0.01, 34.33], [-1.2, 2.81, 33.26], [-0.47, 5.31, 50.84], [-8.43, 7.96, 49.73], [-1.36, 7.08, 48.48], [-7.55, 6.19, 48.48], [-0.48, 5.31, 47.22], [-8.42, 7.96, 46.21], [-0.47, 5.31, 44.27], [-8.43, 7.96, 43.26], [-1.35, 7.07, 41.99], [-7.54, 6.19, 41.99], [-0.47, 5.31, 40.72], [-8.42, 7.96, 39.71], [-0.47, 5.31, 37.77], [-8.4, 8.0, 36.8], [-1.37, 7.08, 35.53], [-7.55, 6.26, 35.5], [-0.44, 5.31, 34.42], [-8.66, 8.02, 33.02]], "relaxed_positions_A": [[-8.84, 6.63, 6.76], [-2.3, 6.63, 7.97], [-0.0, 4.43, 7.94], [-2.13, 2.21, 7.97], [-0.0, 8.83, 7.94], [-2.21, 4.42, 9.56], [-6.63, 4.42, 9.56], [-4.42, 4.41, 11.13], [-2.2, 2.21, 11.12], [-0.0, 4.43, 11.13], [-2.22, 6.63, 11.13], [0.0, 6.63, 12.71], [0.0, 2.21, 12.71], [-6.63, 2.21, 14.28], [0.0, 4.42, 14.28], [-2.21, 2.21, 14.28], [-8.84, 0.0, 14.28], [-2.21, 4.42, 15.84], [-6.63, 4.42, 15.84], [0.0, 0.0, 17.4], [-2.21, 2.21, 17.4], [0.0, 4.42, 17.4], [-6.63, 2.21, 17.4], [0.0, 6.63, 18.96], [0.0, 2.21, 18.96], [-2.21, 6.63, 20.53], [-8.84, 4.42, 20.53], [-2.21, 2.21, 20.53], [-4.42, 4.42, 20.53], [-2.21, 4.42, 22.09], [-6.63, 4.42, 22.09], [0.0, 0.0, 23.65], [-2.21, 2.21, 23.65], [0.0, 4.42, 23.65], [-6.63, 2.21, 23.65], [-8.84, 6.63, 25.22], [-8.84, 2.21, 25.22], [-6.65, 2.2, 26.8], [0.0, 4.43, 26.76], [-6.62, 6.64, 26.8], [-8.84, 8.83, 26.81], [-2.21, 4.42, 28.26], [-6.63, 4.42, 28.32], [0.0, 8.74, 29.99], [-2.21, 2.21, 29.84], [-0.0, 4.49, 29.84], [-2.22, 6.63, 29.84], [-0.08, 2.29, 31.25], [-4.42, 2.21, 6.76], [-6.72, 2.21, 7.97], [-4.42, 0.01, 7.94], [-6.55, 6.63, 7.97], [-4.42, 4.41, 7.94], [-6.63, 0.0, 9.56], [-2.21, 0.0, 9.56], [-0.0, 8.84, 11.13], [-6.63, 6.63, 11.12], [-4.42, 0.01, 11.13], [-6.64, 2.21, 11.13], [-4.42, 2.21, 12.71], [-4.42, 6.63, 12.71], [-2.21, 6.63, 14.28], [-4.42, 0.0, 14.28], [-6.63, 6.63, 14.28], [-4.42, 4.42, 14.28], [-6.63, 0.0, 15.84], [-2.21, 0.0, 15.84], [-4.42, 4.42, 17.4], [-6.63, 6.63, 17.4], [-4.42, 0.0, 17.4], [-2.21, 6.63, 17.4], [-4.42, 2.21, 18.96], [-4.42, 6.63, 18.96], [-6.63, 2.21, 20.53], [-4.42, 0.0, 20.53], [-6.63, 6.63, 20.53], [-8.84, 0.0, 20.53], [-6.63, 0.0, 22.09], [-2.21, 0.0, 22.09], [-4.42, 4.42, 23.65], [-6.63, 6.63, 23.65], [-4.42, 0.0, 23.65], [-2.21, 6.63, 23.65], [-4.42, 2.21, 25.22], [-4.42, 6.63, 25.22], [-2.22, 6.64, 26.75], [-4.42, 0.01, 26.81], [-2.2, 2.2, 26.75], [-4.43, 4.41, 26.76], [-6.63, 0.0, 28.4], [-2.21, 8.84, 28.32], [-4.42, 4.35, 29.84], [-6.58, 6.62, 29.99], [-4.43, 0.1, 29.99], [-6.69, 2.22, 29.99], [-4.35, 6.55, 31.25], [-7.54, 1.78, 50.79], [-6.66, 4.43, 49.68], [-8.42, 3.54, 48.43], [-5.77, 2.66, 48.43], [-7.54, 1.77, 47.17], [-6.65, 4.42, 46.16], [-7.53, 1.78, 44.22], [-6.65, 4.43, 43.21], [-8.42, 3.54, 41.94], [-5.76, 2.66, 41.94], [-7.53, 1.77, 40.67], [-6.65, 4.42, 39.66], [-7.53, 1.78, 37.72], [-6.65, 4.43, 36.69], [-8.4, 3.55, 35.49], [-5.73, 2.58, 35.4], [-7.53, 1.81, 34.07], [-6.65, 4.43, 33.24], [-4.0, 3.54, 50.79], [-3.12, 6.19, 49.68], [-4.89, 5.31, 48.43], [-2.24, 4.42, 48.43], [-4.01, 3.54, 47.17], [-3.11, 6.19, 46.16], [-4.0, 3.54, 44.22], [-3.11, 6.2, 43.21], [-4.88, 5.31, 41.94], [-2.23, 4.43, 41.94], [-4.0, 3.54, 40.67], [-3.11, 6.19, 39.66], [-4.0, 3.54, 37.72], [-3.13, 6.2, 36.71], [-4.9, 5.3, 35.49], [-2.23, 4.43, 35.46], [-4.02, 3.55, 34.25], [-3.24, 6.06, 33.19], [-5.77, 7.08, 50.79], [-4.89, 0.89, 49.68], [-6.66, 0.01, 48.43], [-4.0, 7.96, 48.43], [-5.78, 7.08, 47.17], [-4.88, 0.89, 46.16], [-5.76, 7.08, 44.22], [-4.88, 0.89, 43.21], [-6.65, 0.0, 41.94], [-4.0, 7.96, 41.94], [-5.76, 7.08, 40.67], [-4.88, 0.89, 39.66], [-5.76, 7.08, 37.72], [-4.89, 0.86, 36.7], [-6.65, 0.01, 35.33], [-4.0, 7.96, 35.43], [-5.76, 7.04, 34.07], [-4.67, 0.7, 32.92], [-2.23, 0.01, 50.79], [-1.35, 2.66, 49.68], [-3.12, 1.77, 48.43], [-0.47, 0.89, 48.43], [-2.24, 0.01, 47.17], [-1.34, 2.66, 46.16], [-2.23, 0.01, 44.22], [-1.35, 2.66, 43.21], [-3.11, 1.77, 41.94], [-0.46, 0.89, 41.94], [-2.23, 0.0, 40.67], [-1.34, 2.66, 39.66], [-2.23, 0.01, 37.72], [-1.32, 2.66, 36.71], [-3.11, 1.77, 35.41], [-0.46, 0.9, 35.43], [-2.23, 0.01, 34.2], [-1.21, 2.79, 33.19], [-0.47, 5.31, 50.79], [-8.42, 7.96, 49.68], [-1.35, 7.08, 48.43], [-7.54, 6.19, 48.43], [-0.47, 5.31, 47.17], [-8.41, 7.96, 46.16], [-0.46, 5.31, 44.22], [-8.42, 7.97, 43.21], [-1.34, 7.08, 41.94], [-7.53, 6.2, 41.94], [-0.46, 5.31, 40.67], [-8.41, 7.96, 39.66], [-0.46, 5.31, 37.72], [-8.4, 7.99, 36.7], [-1.35, 7.08, 35.41], [-7.56, 6.27, 35.4], [-0.44, 5.3, 34.25], [-8.62, 8.15, 32.92]], "largest_force_eV_per_A": 0.028}, "notes_on_the_results": {"warnings": ["ErNiSb's bare levels, and so the dipole, are those of its partly filled plane, and may be far from a real surface's. So may the line-up, where the crystals hardly bond.", "In the slab of CaHCl, the elements' potentials have shifted from the bulk's by amounts that differ by 0.28 eV, and their mean places its edges."]}, "run_times": ["structure search with the learned potential PET-MAD and D3 (186 atoms): 334 s on 16 vCPUs (AMD EPYC).", "r²SCAN+rVV10 potentials and edges of a bulk crystal in our DFT code, 2 runs (3 to 6 atoms): 4 to 5 s each on 16 vCPUs (AMD EPYC).", "HSE06 band edges of a bulk crystal in our DFT code (3 atoms): 26 s on 16 vCPUs (AMD EPYC).", "HSE06 band edges of a bulk crystal in our DFT code (6 atoms): 6 s on 16 vCPUs (AMD EPYC).", "r²SCAN+rVV10 relaxation of a slab in our DFT code, 3 runs (90 to 186 atoms): 25 to 839 s each on 16 vCPUs (AMD EPYC).", "r²SCAN+rVV10 single point of a slab in our DFT code (186 atoms): 484 s on 60 vCPUs (Intel Xeon).", "r²SCAN+rVV10 single point of a slab in our DFT code, 2 runs (90 to 96 atoms): 59 to 117 s each on 16 vCPUs (AMD EPYC)."]}